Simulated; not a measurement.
{"series": "Adsorption of Pt(MeCp)Me3 on the bare nonpolar faces of hexagonal semiconductors", "what_changes": "the compound", "about": "These values are gathered from the members' own records, and the series may have further members that aren't given here. A pair of members is compared in the methods that have both. The methods disagree on it if two put it in opposite orders, each by more than any stated margin, and it's otherwise too close to tell if one is within that margin. Signs are counted likewise. A percentage is null where the mean size is within the margin. Agreement between methods doesn't show that they're right.", "quantities": [{"quantity": "adsorption energy, in eV", "methods_and_checks": ["Plane-wave PAW DFT, with one adsorbate in a periodic slab's cell. A learned potential proposed the poses, r²SCAN+rVV10 relaxed the best, and the other functionals took its lowest structure, which they relaxed again on metals and left as it was elsewhere, so another form may be lower in them. Each value is for the lowest structure found in which the adsorbate stays whole, counted from the clean slab and the free adsorbate, and is negative for binding. A member that reacted in every start, or in effect in its lowest structure, is missing. Reactions weren't searched for and no barrier was calculated, so a member with no remark on a lower product may be only metastable too. Members can also differ in their cell, as each one's coverage shows, and unlike surfaces in their slab's thickness and in how fully they're ended."], "members": [{"member": "bare GaN(10-10)", "note": "1.0 per nm²; C bonded to the surface's Ga at 2.08 Å, with 4 Pt–C bonds much stretched; the search also met a lower product of a reaction, at -2.64 eV in r²SCAN+rVV10; its class is unchecked against measurements; its own record has a doubt", "r²SCAN+rVV10": -1.73, "rev-vdW-DF2": -1.4, "RPBE-D3": -1.63, "HSE06-D3": -1.92, "ωB97M-V": -1.67}, {"member": "bare wurtzite ZnO(10-10)", "note": "0.7 per nm²; C bonded to the surface's Zn at 2.14 Å, with 3 Pt–C bonds much stretched; its class is unchecked against measurements; its own record has a doubt", "r²SCAN+rVV10": -1.47, "rev-vdW-DF2": -1.04, "RPBE-D3": -1.8, "HSE06-D3": -1.41, "ωB97M-V": -1.26}], "agreement": {"margin": 0.05, "all methods": {"on_each_member's_sign": {"agree": 2, "disagree": 0}, "on_each_pair's_order": {"agree": 0, "disagree": 1}}, "rev-vdW-DF2 against r²SCAN+rVV10": {"on_each_member's_sign": {"agree": 2, "disagree": 0}, "on_each_pair's_order": {"agree": 1, "disagree": 0}, "mean_difference": 0.38, "mean_absolute_difference_as_percent_of_the_mean_size": 23.8, "mean_absolute_difference_in_changes_between_members_as_percent_of_their_mean_size": 38.5}, "RPBE-D3 against r²SCAN+rVV10": {"on_each_member's_sign": {"agree": 2, "disagree": 0}, "on_each_pair's_order": {"agree": 0, "disagree": 1}, "mean_difference": -0.115, "mean_absolute_difference_as_percent_of_the_mean_size": 13.4, "mean_absolute_difference_in_changes_between_members_as_percent_of_their_mean_size": 165.4}, "HSE06-D3 against r²SCAN+rVV10": {"on_each_member's_sign": {"agree": 2, "disagree": 0}, "on_each_pair's_order": {"agree": 1, "disagree": 0}, "mean_difference": -0.065, "mean_absolute_difference_as_percent_of_the_mean_size": 7.8, "mean_absolute_difference_in_changes_between_members_as_percent_of_their_mean_size": 96.2}, "ωB97M-V against r²SCAN+rVV10": {"on_each_member's_sign": {"agree": 2, "disagree": 0}, "on_each_pair's_order": {"agree": 1, "disagree": 0}, "mean_difference": 0.135, "mean_absolute_difference_as_percent_of_the_mean_size": 8.4, "mean_absolute_difference_in_changes_between_members_as_percent_of_their_mean_size": 57.7}}}]}